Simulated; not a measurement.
{"series": "Ordered monolayers: R = 1H,1H,2H,2H-perfluorodecyl; bare rutile SnO₂(110); 2.33 molecules per nm²", "what_changes": "the head", "about": "These values are gathered from the members' own records, and the series may have further members that aren't given here. A pair of members is compared in the methods that have both. The methods disagree on it if two put it in opposite orders, each by more than any stated margin, and it's otherwise too close to tell if one is within that margin. Signs are counted likewise. A percentage is null where the mean size is within the margin. Agreement between methods doesn't show that they're right.", "quantities": [{"quantity": "the energy of the equation, per molecule, in eV", "methods_and_checks": ["Plane-wave PAW DFT in VASP 6.6.1, at 0 K with no vibrations. rev-vdW-DF2 relaxed the structures, and r²SCAN+rVV10, optB88-vdW and BEEF-vdW are single points on those. These calculations missed our marks against measured monolayers, as their changes of work function are off by 69 to 87%, mostly too negative, and their energies are unchecked. A second, harder search of 55 random layers found a packing over 0.1 eV lower for 3 of them, by up to 0.3 eV (16%). It moved their changes of work function, which depend strongly on the packing, by about 0.14 eV (12%) on average, and by up to 1.6 eV."], "members": [{"member": "R–NH₂ → RNH₂*", "rev-vdW-DF2": -2.59, "r²SCAN+rVV10": -2.95, "optB88-vdW": -3.14, "BEEF-vdW": -2.35}, {"member": "R–OH → RO* + H*", "rev-vdW-DF2": -2.4, "r²SCAN+rVV10": -2.79, "optB88-vdW": -2.91, "BEEF-vdW": -2.18}, {"member": "R–PO(OH)₂ → RPO₃H* + H*", "note": "Protons moved as it relaxed. In each cell the molecules have given 2 to the face, where by the equation they give 1. The values are of the relaxed structure.", "rev-vdW-DF2": -4.36, "r²SCAN+rVV10": -5.05, "optB88-vdW": -4.94, "BEEF-vdW": -3.95}, {"member": "R–SH → RS* + H*", "rev-vdW-DF2": -2.56, "r²SCAN+rVV10": -2.9, "optB88-vdW": -3.05, "BEEF-vdW": -2.43}, {"member": "R–SO₃H → RSO₃* + H*", "rev-vdW-DF2": -3.63, "r²SCAN+rVV10": -4.25, "optB88-vdW": -4.25, "BEEF-vdW": -3.4}], "agreement": {"margin": 0.1, "all methods": {"on_each_member's_sign": {"agree": 5, "disagree": 0}, "on_each_pair's_order": {"agree": 9, "disagree": 0, "too_close_to_tell": 1}}, "r²SCAN+rVV10 against rev-vdW-DF2": {"on_each_member's_sign": {"agree": 5, "disagree": 0}, "on_each_pair's_order": {"agree": 9, "disagree": 0, "too_close_to_tell": 1}, "mean_difference": -0.48, "mean_absolute_difference_as_percent_of_the_mean_size": 15.4, "mean_absolute_difference_in_changes_between_members_as_percent_of_their_mean_size": 19.2}, "optB88-vdW against rev-vdW-DF2": {"on_each_member's_sign": {"agree": 5, "disagree": 0}, "on_each_pair's_order": {"agree": 9, "disagree": 0, "too_close_to_tell": 1}, "mean_difference": -0.55, "mean_absolute_difference_as_percent_of_the_mean_size": 17.7, "mean_absolute_difference_in_changes_between_members_as_percent_of_their_mean_size": 6.6}, "BEEF-vdW against rev-vdW-DF2": {"on_each_member's_sign": {"agree": 5, "disagree": 0}, "on_each_pair's_order": {"agree": 9, "disagree": 0, "too_close_to_tell": 1}, "mean_difference": 0.246, "mean_absolute_difference_as_percent_of_the_mean_size": 7.9, "mean_absolute_difference_in_changes_between_members_as_percent_of_their_mean_size": 11.6}}}, {"quantity": "the change of work function, in eV", "methods_and_checks": ["Plane-wave PAW DFT in VASP 6.6.1, at 0 K with no vibrations. rev-vdW-DF2 relaxed the structures, and r²SCAN+rVV10, optB88-vdW and BEEF-vdW are single points on those. These calculations missed our marks against measured monolayers, as their changes of work function are off by 69 to 87%, mostly too negative, and their energies are unchecked. A second, harder search of 55 random layers found a packing over 0.1 eV lower for 3 of them, by up to 0.3 eV (16%). It moved their changes of work function, which depend strongly on the packing, by about 0.14 eV (12%) on average, and by up to 1.6 eV."], "members": [{"member": "R–NH₂ → RNH₂*", "rev-vdW-DF2": -1.42, "r²SCAN+rVV10": -1.46, "optB88-vdW": -1.42, "BEEF-vdW": -1.41}, {"member": "R–OH → RO* + H*", "rev-vdW-DF2": -0.28, "r²SCAN+rVV10": -0.3, "optB88-vdW": -0.28, "BEEF-vdW": -0.23}, {"member": "R–PO(OH)₂ → RPO₃H* + H*", "note": "Protons moved as it relaxed. In each cell the molecules have given 2 to the face, where by the equation they give 1. The values are of the relaxed structure.", "rev-vdW-DF2": 0.0, "r²SCAN+rVV10": -0.01, "optB88-vdW": 0.01, "BEEF-vdW": 0.09}, {"member": "R–SH → RS* + H*", "rev-vdW-DF2": -0.06, "r²SCAN+rVV10": -0.03, "optB88-vdW": -0.05, "BEEF-vdW": 0.01}, {"member": "R–SO₃H → RSO₃* + H*", "rev-vdW-DF2": -0.85, "r²SCAN+rVV10": -0.9, "optB88-vdW": -0.85, "BEEF-vdW": -0.79}], "agreement": {"margin": 0.3, "all methods": {"on_each_member's_sign": {"agree": 2, "disagree": 0, "too_close_to_tell": 3}, "on_each_pair's_order": {"agree": 7, "disagree": 0, "too_close_to_tell": 3}}, "r²SCAN+rVV10 against rev-vdW-DF2": {"on_each_member's_sign": {"agree": 2, "disagree": 0, "too_close_to_tell": 3}, "on_each_pair's_order": {"agree": 7, "disagree": 0, "too_close_to_tell": 3}, "mean_difference": -0.018, "mean_absolute_difference_as_percent_of_the_mean_size": 5.7, "mean_absolute_difference_in_changes_between_members_as_percent_of_their_mean_size": 5.2}, "optB88-vdW against rev-vdW-DF2": {"on_each_member's_sign": {"agree": 2, "disagree": 0, "too_close_to_tell": 3}, "on_each_pair's_order": {"agree": 7, "disagree": 0, "too_close_to_tell": 3}, "mean_difference": 0.004, "mean_absolute_difference_as_percent_of_the_mean_size": 0.8, "mean_absolute_difference_in_changes_between_members_as_percent_of_their_mean_size": 0.8}, "BEEF-vdW against rev-vdW-DF2": {"on_each_member's_sign": {"agree": 2, "disagree": 0, "too_close_to_tell": 3}, "on_each_pair's_order": {"agree": 7, "disagree": 0, "too_close_to_tell": 3}, "mean_difference": 0.056, "mean_absolute_difference_as_percent_of_the_mean_size": 10.7, "mean_absolute_difference_in_changes_between_members_as_percent_of_their_mean_size": 5.0}}}]}